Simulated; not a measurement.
{"subject": "Diffusion of C as an interstitial along the Σ5 (310)[001] symmetric tilt boundary of NiSi2 (fluorite)", "series": ["Interstitials diffusing along the Σ5 (310)[001] symmetric tilt boundary of NiSi2 (fluorite), in which the moving element changes", "Diffusion of C as an interstitial along grain boundaries of NiSi2 (fluorite), in which the boundary changes"], "method": "Plane-wave PAW r²SCAN, at a cutoff of 480 eV, with no spin–orbit coupling, zero-point energy, tunnelling or entropy. The periodic cell has 168 sites and one defect, 10.1 Å from its images. Its size is fixed, as are the atoms at its second boundary, 12.3 Å away. The perfect crystal's cell has 96 sites, and meshes that are about as dense. A learned potential proposed the defect's forms and the hops between them, some of several atoms at once, within about 4.5 Å of the boundary. An optimiser of ours then relaxed on r²SCAN's forces the forms that might be lowest, and the forms and saddles of the lowest routes, aiming at 0.03 eV/Å, on 4 k-points and with a Gaussian smearing of 0.25 eV. Those runs had no spin. Hops in which atoms pass from site to site in a ring round the cell, or that take an antisite about half its width from the rest of the defect, were left out. Each relaxed hop was traced from end to end, in steps that move no atom by more than about 1 Å, so a short one may have no points but its ends and its top. No frequencies were calculated. Each energy is a single point on 28 k-points, with a search for lower electronic states, extrapolated from a smearing of 0.15 eV. There the program solves a few k-points and interpolates to the rest, and the search's trials take a coarser mesh. The other methods are such single points on r²SCAN's deciding structures, on 28 k-points, scaled to their own volume of NiSi2: PBEsol (390 eV, lengths × 1.0007) and RPBE (390 eV, lengths × 1.0174). Lengths, charges and moments are r²SCAN's. A route is a chain of hops that carries C on without end, at least partly along the named direction, and its migration barrier is its highest point over that defect's lowest form. Each migration barrier counts from the lowest state in its own cell, so where the boundary binds the mover it can have a higher one than the crystal and still carry more.", "known_errors": "In random cases without a gap, a second search, twice as hard and on another potential, changed the easiest direction's value by 0.03 eV on average (2% of the mean value), and by over 0.1 eV in 4 of 32, and the other direction's by 0.02 eV on average (1% of the mean value), and by over 0.1 eV in 3 of 32. In tests, mostly of metals' grain boundaries, a new search in a cell of about twice the area changed the easiest direction's value by 0.15 eV on average (8% of the mean value), and by over 0.1 eV in 7 of 12, and the other direction's by 0.13 eV on average (6% of the mean value), and by over 0.1 eV in 3 of 11. One ordered boundary or interface at 0 K isn't a real one, which is more disordered and has many routes. ", "lab_check": "Too few measurements could be compared to pass or fail our migration barriers in conducting compounds. The mean error of r²SCAN was 1.56 eV for 3 loosely measured activation energies of guests in films of TiN (205% of their size, with all of ours too high). Such measurements disagree widely, and a film may have open gaps between its grains.", "clean_boundary": {"method": "r²SCAN", "crystal": "fluorite", "sigma": 5, "disorientation_deg": 36.87, "energy_J_m2": 0.841, "excess_volume_A": 0.36, "roomiest_hole_radius_A": 2.58, "roomiest_hole_radius_in_the_bulk_A": 2.33, "repeat_in_coincidence_cells": 1, "found_by": "A search of 4,698 trials on interatomic potentials, ranked by the learned PET-MAD, varied the grains' slide, the boundary's number of atoms and its repeat, at the crystal's composition. r²SCAN relaxed the lowest candidates, and this is the lowest of those that ended soundly, or the simplest that ties with it."}, "doubts": ["Some of these results are doubtful; see the notes after them."], "in_the_perfect_crystal": [{"defect": "C as an interstitial", "searched": {"PET-MAD": {"starts": 19, "forms": 1, "paths": 28}, "r²SCAN": {"forms": 1, "paths": 3, "further_tops_looked_at": 5}}, "forms": [{"form": "A", "C": {"neighbours_A": {"Si": [1.78, 1.85, 1.86], "Ni": [1.91]}, "next_atom_beyond_those_A": 2.6, "Voronoi_volume_A3": 10.0, "Bader_charge_e": -2.5}, "over_the_lowest_form_eV": {"r²SCAN": 0.0}}], "main_hops": [{"hop": 1, "between_forms": ["A", "A"], "atoms_that_move_A": [["C", 0.8]], "C_at_the_top": {"neighbours_A": {"Si": [1.82, 1.82, 2.06, 2.09], "Ni": [1.9]}, "next_atom_beyond_those_A": 2.88, "Voronoi_volume_A3": 9.7, "Bader_charge_e": -2.49}, "top_over_its_two_ends_eV": {"r²SCAN": [0.15, 0.15]}, "top_over_the_lowest_form_eV": {"r²SCAN": 0.15}}, {"hop": 2, "between_forms": ["A", "A"], "atoms_that_move_A": [["C", 1.4]], "C_at_the_top": {"neighbours_A": {"Si": [1.76, 1.76], "Ni": [1.83]}, "next_atom_beyond_those_A": 2.72, "Voronoi_volume_A3": 11.3, "Bader_charge_e": -2.02}, "top_over_its_two_ends_eV": {"r²SCAN": [0.52, 0.52]}, "top_over_the_lowest_form_eV": {"r²SCAN": 0.52}}, {"hop": 3, "between_forms": ["A", "A"], "atoms_that_move_A": [["C", 1.23], ["Si", 0.88]], "C_at_the_top": {"neighbours_A": {"Si": [1.76, 1.76], "Ni": [2.1, 2.14]}, "next_atom_beyond_those_A": 2.62, "Voronoi_volume_A3": 10.1, "Bader_charge_e": -2.24}, "top_over_its_two_ends_eV": {"r²SCAN": [0.57, 0.57]}, "top_over_the_lowest_form_eV": {"r²SCAN": 0.57}}], "lowest_route_in_any_direction": {"hops_in_a_repeat": 4, "repeat_A": 3.8, "highest_hop": 3, "migration_barrier_eV": {"r²SCAN": 0.57, "PBEsol": 0.5, "RPBE": 0.45}}}], "at_the_boundary": [{"defect": "C as an interstitial", "searched": {"PET-MAD": {"starts": 158, "forms": 133, "paths": 1109}, "r²SCAN": {"forms": 45, "paths": 45, "further_tops_looked_at": 90}}, "forms": [{"form": "A", "C": {"height_A": 0.91, "neighbours_A": {"Si": [1.86, 1.87, 1.89], "Ni": [2.01]}, "next_atom_beyond_those_A": 2.42, "Voronoi_volume_A3": 10.2, "Bader_charge_e": -2.45}, "over_the_lowest_form_eV": {"r²SCAN": 0.0}}, {"form": "B", "C": {"height_A": 0.62, "neighbours_A": {"Si": [1.85, 1.88, 1.91], "Ni": [2.04, 2.25]}, "next_atom_beyond_those_A": 3.03, "Voronoi_volume_A3": 10.5, "Bader_charge_e": -2.38}, "atoms_between_sites": ["C", "Ni", "Si", "Si"], "host_atoms_well_off_their_sites": 3, "over_the_lowest_form_eV": {"r²SCAN": 0.62}}, {"form": "C", "C": {"height_A": 0.52, "neighbours_A": {"Si": [1.82, 1.84, 1.86, 1.89]}, "next_atom_beyond_those_A": 2.95, "Voronoi_volume_A3": 10.9, "Bader_charge_e": -2.82}, "atoms_between_sites": ["C", "Ni", "Si"], "host_atoms_well_off_their_sites": 2, "over_the_lowest_form_eV": {"r²SCAN": 0.91}}, {"form": "D", "C": {"height_A": 1.58, "neighbours_A": {"Si": [1.85, 1.87, 1.88], "Ni": [1.96]}, "next_atom_beyond_those_A": 3.07, "Voronoi_volume_A3": 11.4, "Bader_charge_e": -2.39}, "atoms_between_sites": ["C", "Si"], "host_atoms_well_off_their_sites": 1, "over_the_lowest_form_eV": {"r²SCAN": 1.11}}, {"form": "E", "C": {"height_A": 0.08, "neighbours_A": {"Si": [1.84, 1.92, 1.98], "Ni": [2.03, 2.05]}, "next_atom_beyond_those_A": 2.84, "Voronoi_volume_A3": 9.9, "Bader_charge_e": -2.22}, "atoms_between_sites": ["C", "Ni"], "host_atoms_well_off_their_sites": 1, "over_the_lowest_form_eV": {"r²SCAN": 1.12}}, {"form": "F", "C": {"height_A": 0.82, "neighbours_A": {"Si": [1.84, 1.84, 1.85], "Ni": [2.01]}, "next_atom_beyond_those_A": 2.86, "Voronoi_volume_A3": 12.4, "Bader_charge_e": -2.41}, "atoms_between_sites": ["C", "Ni", "Si"], "host_atoms_well_off_their_sites": 2, "over_the_lowest_form_eV": {"r²SCAN": 1.22}}, {"form": "G", "C": {"height_A": 0.56, "neighbours_A": {"Si": [1.82, 1.86, 1.9], "Ni": [2.08, 2.21]}, "next_atom_beyond_those_A": 2.86, "Voronoi_volume_A3": 10.8, "Bader_charge_e": -2.48}, "atoms_between_sites": ["C", "Ni", "Si"], "host_atoms_well_off_their_sites": 2, "over_the_lowest_form_eV": {"r²SCAN": 1.23}}, {"form": "H", "C": {"height_A": 0.93, "neighbours_A": {"Si": [1.88, 1.88, 2.03], "Ni": [1.94, 2.04]}, "next_atom_beyond_those_A": 3.16, "Voronoi_volume_A3": 10.0, "Bader_charge_e": -2.21}, "atoms_between_sites": ["C", "Ni"], "host_atoms_well_off_their_sites": 1, "over_the_lowest_form_eV": {"r²SCAN": 1.25}}, {"form": "I", "C": {"height_A": 0.13, "neighbours_A": {"Si": [1.86, 1.88, 1.89], "Ni": [2.18]}, "next_atom_beyond_those_A": 2.98, "Voronoi_volume_A3": 12.6, "Bader_charge_e": -2.34}, "antisites": ["C on Si"], "atoms_between_sites": ["Si"], "host_atoms_well_off_their_sites": 1, "over_the_lowest_form_eV": {"r²SCAN": 1.27}}, {"form": "J", "C": {"height_A": 0.78, "neighbours_A": {"Si": [1.83, 1.85, 1.91], "Ni": [1.97]}, "next_atom_beyond_those_A": 2.9, "Voronoi_volume_A3": 12.8, "Bader_charge_e": -2.44}, "over_the_lowest_form_eV": {"r²SCAN": 1.54}}, {"form": "K", "C": {"height_A": 0.84, "neighbours_A": {"Si": [1.95, 1.98, 2.03, 2.05], "Ni": [2.25, 2.28]}, "next_atom_beyond_those_A": 3.05, "Voronoi_volume_A3": 10.8, "Bader_charge_e": -2.34}, "atoms_between_sites": ["C", "Si", "Si"], "host_atoms_well_off_their_sites": 2, "over_the_lowest_form_eV": {"r²SCAN": 1.55}}, {"form": "L", "C": {"height_A": 0.97, "neighbours_A": {"Si": [1.92, 2.0, 2.05], "Ni": [1.99, 2.15, 2.26]}, "next_atom_beyond_those_A": 3.08, "Voronoi_volume_A3": 9.5, "Bader_charge_e": -2.02}, "atoms_between_sites": ["C", "Ni"], "host_atoms_well_off_their_sites": 1, "over_the_lowest_form_eV": {"r²SCAN": 1.62}}], "main_hops": [{"hop": 1, "between_forms": ["J", "D"], "atoms_that_move_A": [["C", 1.26], ["Si", 1.06]], "C_at_the_top": {"height_A": 1.05, "neighbours_A": {"Si": [1.86, 1.88, 2.23, 2.39], "Ni": [1.91]}, "next_atom_beyond_those_A": 2.96, "Voronoi_volume_A3": 12.4, "Bader_charge_e": -2.03}, "top_over_its_two_ends_eV": {"r²SCAN": [0.24, 0.67]}, "top_over_the_lowest_form_eV": {"r²SCAN": 1.78}}, {"hop": 2, "between_forms": ["F", "B"], "atoms_that_move_A": [["C", 1.64], ["Si", 0.83], ["Si", 0.8]], "C_at_the_top": {"height_A": 0.46, "neighbours_A": {"Si": [1.83, 1.88, 2.02, 2.31], "Ni": [1.96]}, "next_atom_beyond_those_A": 3.01, "Voronoi_volume_A3": 11.9, "Bader_charge_e": -2.35}, "top_over_its_two_ends_eV": {"r²SCAN": [0.58, 1.18]}, "top_over_the_lowest_form_eV": {"r²SCAN": 1.79}}, {"hop": 3, "between_forms": ["L", "E"], "atoms_that_move_A": [["C", 1.36]], "C_at_the_top": {"height_A": 0.71, "neighbours_A": {"Si": [1.92, 1.94, 2.3], "Ni": [1.96, 2.08]}, "next_atom_beyond_those_A": 2.69, "Voronoi_volume_A3": 10.0, "Bader_charge_e": -1.79}, "top_over_its_two_ends_eV": {"r²SCAN": [0.18, 0.68]}, "top_over_the_lowest_form_eV": {"r²SCAN": 1.79}}, {"hop": 4, "between_forms": ["I", "G"], "atoms_that_move_A": [["C", 1.94], ["Si", 1.89], ["Ni", 1.34], ["Si", 1.05], ["Si", 0.83]], "C_at_the_top": {"height_A": 1.07, "neighbours_A": {"Si": [1.78, 1.79, 1.83], "Ni": [2.15]}, "next_atom_beyond_those_A": 2.99, "Voronoi_volume_A3": 12.5, "Bader_charge_e": -2.56}, "top_over_its_two_ends_eV": {"r²SCAN": [0.56, 0.61]}, "top_over_the_lowest_form_eV": {"r²SCAN": 1.83}}, {"hop": 5, "between_forms": ["K", "C"], "atoms_that_move_A": [["C", 1.54], ["Ni", 0.99]], "C_at_the_top": {"height_A": 0.18, "neighbours_A": {"Si": [1.84, 1.91, 1.92], "Ni": [2.08]}, "next_atom_beyond_those_A": 2.5, "Voronoi_volume_A3": 10.6, "Bader_charge_e": -2.34}, "top_over_its_two_ends_eV": {"r²SCAN": [0.29, 0.93]}, "top_over_the_lowest_form_eV": {"r²SCAN": 1.84}}, {"hop": 6, "between_forms": ["J", "E"], "atoms_that_move_A": [["C", 2.37], ["Ni", 1.01]], "C_at_the_top": {"height_A": 1.09, "neighbours_A": {"Si": [1.84, 1.95, 2.02, 2.25], "Ni": [1.93]}, "next_atom_beyond_those_A": 2.92, "Voronoi_volume_A3": 11.5, "Bader_charge_e": -2.25}, "top_over_its_two_ends_eV": {"r²SCAN": [0.43, 0.85]}, "top_over_the_lowest_form_eV": {"r²SCAN": 1.97}}, {"hop": 7, "between_forms": ["H", "L"], "atoms_that_move_A": [["C", 1.87], ["Si", 0.88]], "C_at_the_top": {"height_A": 0.75, "neighbours_A": {"Ni": [1.8, 1.92], "Si": [1.86]}, "next_atom_beyond_those_A": 2.19, "Voronoi_volume_A3": 11.7, "Bader_charge_e": -1.49}, "top_over_its_two_ends_eV": {"r²SCAN": [0.77, 0.4]}, "top_over_the_lowest_form_eV": {"r²SCAN": 2.01}}], "lowest_route_along_[001]": {"hops_in_a_repeat": 13, "repeat_A": {"[001]": 5.39, "[1-30]": 0.0}, "highest_hop": 5, "migration_barrier_eV": {"r²SCAN": 1.84, "PBEsol": 1.76, "RPBE": 1.57}}, "lowest_route_along_[1-30]": {"hops_in_a_repeat": 7, "repeat_A": {"[001]": 0.0, "[1-30]": 8.52}, "highest_hop": 7, "migration_barrier_eV": {"r²SCAN": 2.01, "PBEsol": 1.84, "RPBE": 1.79}}}], "result": {"in the perfect crystal": {"migration_barrier_eV": {"r²SCAN": 0.57, "PBEsol": 0.5, "RPBE": 0.45}}, "along [001]": {"migration_barrier_eV": {"r²SCAN": 1.84, "PBEsol": 1.76, "RPBE": 1.57}}, "along [1-30]": {"migration_barrier_eV": {"r²SCAN": 2.01, "PBEsol": 1.84, "RPBE": 1.79}}, "segregation_energy_eV_negative_if_bound": {"r²SCAN": -2.33, "PBEsol": -2.19, "RPBE": -2.02}, "easiest_top_over_the_lowest_state_in_the_perfect_crystal_eV": {"r²SCAN": -0.49, "PBEsol": -0.44, "RPBE": -0.45}, "easiest_direction_less_the_perfect_crystal_eV": {"r²SCAN": 1.27, "PBEsol": 1.26, "RPBE": 1.12}, "agreement": "The methods agree on the sign. In r²SCAN, PBEsol and RPBE the migration barrier is higher along the boundary. They span 0.15 eV, or 12% of the largest.", "with_the_segregation_energy_counted": {"about": "That difference plus the segregation energy is the change in the activation energy of the flux that this defect carries, while it's dilute and in equilibrium with the perfect crystal. A strongly bound one soon fills its sites, and then gains less. Another defect may carry more.", "easiest_direction_less_the_perfect_crystal_eV": {"r²SCAN": -1.06, "PBEsol": -0.94, "RPBE": -0.9}, "agreement": "The methods agree on the sign. In r²SCAN, PBEsol and RPBE that flux has a lower activation energy along the boundary. They span 0.16 eV, or 15% of the largest."}, "log10_rates": {"about": "The common logarithm of (kT/h) exp(−E/kT), per second, with that migration barrier as E. The prefactor is assumed, and entropies and correlation are left out, so it may be off by a few powers of ten. It's for a defect that is already there.", "at_100_C": {"easiest direction": {"r²SCAN": -12.0, "PBEsol": -10.9, "RPBE": -8.3, "spread": 3.7}, "perfect crystal": {"r²SCAN": 5.2, "PBEsol": 6.1, "RPBE": 6.8, "spread": 1.6}}, "at_400_C": {"easiest direction": {"r²SCAN": -0.6, "PBEsol": -0.0, "RPBE": 1.4, "spread": 2.0}, "perfect crystal": {"r²SCAN": 8.9, "PBEsol": 9.4, "RPBE": 9.8, "spread": 0.9}}}}, "structures": {"of": "C as an interstitial, at the boundary, relaxed in r²SCAN", "cell_A": [[5.3861, 8.5162, 0.0], [-5.3861, 8.5162, 0.0], [0.0, 0.0, 24.5604]], "boundary_at_z_A": 12.28, "symbols": "Ni Si Si Ni Ni Si Si Si Si Ni Si Ni Si Ni Si Si Ni Ni Si Si Si Si Ni Si Ni Si Si Si Si Si Ni Ni Si Si Ni Si Si Si Si Ni Si Si Ni Ni Si Si Si Si Ni Si Si Ni Ni Si Si Ni Si Si Si Si Ni Si Ni Si Ni Si Si Ni Si Si Si Si Ni Ni Si Si Ni Si Si Si Si Ni Si Si Ni Ni Si Si Si Si Ni Si Si Ni Ni Si Si Si Si Si Si Ni Ni Si Si Ni Si Si Si Si Ni Si Si Ni Ni Si Si Si Si Ni Si Si Ni Ni Si Si Ni Si Si Si Si Ni Si Ni Si Ni Si Si Ni Si Si Si Si Ni Ni Si Si Ni Si Si Si Si Ni Si Si Ni Ni Si Si Si Si Ni Si Si Ni Ni Si Si C", "lowest_form_A": [[2.83, 5.17, 0.98], [1.49, 0.48, 1.1], [3.96, 0.62, 1.16], [0.07, 2.16, 1.95], [5.24, 6.17, 22.59], [1.39, 1.93, 22.72], [4.0, 2.03, 22.74], [3.91, 4.52, 23.6], [1.41, 4.79, 23.68], [2.83, 0.36, 23.68], [4.14, 7.03, 24.36], [1.24, 7.05, 24.38], [0.13, 2.95, 24.47], [2.83, 13.69, 0.98], [1.49, 9.0, 1.1], [3.96, 9.14, 1.16], [0.07, 10.68, 1.95], [5.24, 14.68, 22.59], [1.39, 10.44, 22.72], [4.0, 10.54, 22.74], [3.91, 13.04, 23.6], [1.41, 13.3, 23.68], [2.83, 8.87, 23.68], [4.14, 15.54, 24.36], [1.24, 15.56, 24.38], [0.13, 11.46, 24.47], [1.44, 6.65, 2.03], [4.09, 6.66, 2.14], [4.1, 3.99, 2.63], [1.47, 3.99, 2.64], [2.78, 8.31, 3.02], [0.09, 5.72, 3.64], [1.41, 1.49, 3.69], [4.15, 1.5, 3.71], [2.78, 3.2, 4.5], [1.41, 7.41, 4.58], [4.15, 7.43, 4.62], [1.44, 4.87, 5.3], [4.13, 4.86, 5.32], [0.1, 0.61, 5.43], [4.11, 2.3, 6.2], [1.46, 2.31, 6.21], [2.78, 6.54, 6.25], [0.08, 4.02, 6.97], [4.13, 8.25, 7.1], [1.45, 8.25, 7.1], [4.13, 5.67, 7.91], [1.42, 5.67, 7.89], [2.8, 1.42, 7.93], [1.45, 3.15, 8.66], [4.14, 3.14, 8.72], [0.07, 7.38, 8.74], [2.77, 4.8, 9.56], [1.42, 0.54, 9.61], [4.12, 0.59, 9.76], [0.18, 2.35, 10.3], [4.0, 6.58, 10.44], [1.38, 6.49, 10.44], [1.49, 4.02, 11.34], [4.01, 3.78, 11.37], [2.56, 8.14, 11.41], [1.66, 1.62, 11.89], [4.04, 1.53, 12.06], [5.31, 5.6, 12.18], [2.64, 3.43, 13.29], [3.84, 7.93, 13.38], [1.38, 7.92, 13.45], [5.31, 6.3, 14.25], [3.97, 1.88, 14.3], [1.35, 1.97, 14.5], [1.3, 4.55, 14.91], [3.95, 4.51, 14.96], [2.65, 0.23, 15.31], [5.31, 2.77, 15.95], [3.99, 7.02, 15.98], [1.25, 7.02, 15.99], [2.61, 5.32, 16.79], [4.0, 1.09, 16.89], [1.24, 1.1, 16.89], [3.95, 3.64, 17.59], [1.27, 3.66, 17.63], [5.29, 7.91, 17.71], [1.28, 6.2, 18.5], [3.94, 6.21, 18.49], [2.62, 1.97, 18.54], [5.3, 4.5, 19.27], [1.27, 0.26, 19.39], [3.96, 0.26, 19.39], [1.26, 2.84, 20.2], [3.98, 2.83, 20.2], [2.59, 7.09, 20.21], [3.95, 5.36, 20.97], [1.25, 5.36, 21.0], [5.34, 1.13, 21.05], [2.61, 3.7, 21.84], [3.97, 7.95, 21.88], [1.31, 7.91, 22.08], [1.44, 15.16, 2.03], [4.09, 15.18, 2.14], [4.1, 12.5, 2.63], [1.47, 12.51, 2.64], [2.78, 16.82, 3.02], [0.09, 14.23, 3.65], [1.41, 10.01, 3.69], [4.14, 10.02, 3.72], [2.77, 11.72, 4.5], [1.41, 15.93, 4.58], [4.15, 15.94, 4.62], [1.43, 13.38, 5.32], [4.12, 13.39, 5.31], [0.11, 9.13, 5.43], [4.11, 10.82, 6.2], [1.47, 10.82, 6.22], [2.76, 15.06, 6.26], [0.08, 12.52, 7.0], [4.13, 16.77, 7.1], [1.42, 16.77, 7.11], [4.13, 14.18, 7.9], [1.41, 14.19, 7.91], [2.82, 9.93, 7.93], [1.46, 11.65, 8.68], [4.16, 11.66, 8.7], [0.05, 15.88, 8.77], [2.79, 13.3, 9.55], [1.42, 9.07, 9.59], [4.1, 9.12, 9.82], [0.17, 10.86, 10.32], [4.05, 15.05, 10.4], [1.43, 15.0, 10.44], [1.49, 12.51, 11.31], [4.0, 12.21, 11.4], [2.69, 16.61, 11.35], [1.28, 10.02, 12.08], [4.19, 9.91, 12.17], [5.27, 14.07, 12.2], [2.56, 11.84, 13.26], [3.87, 16.58, 13.38], [1.39, 16.37, 13.44], [5.29, 14.88, 14.23], [3.95, 10.41, 14.34], [1.3, 10.36, 14.42], [1.3, 13.01, 14.93], [3.91, 13.06, 14.92], [2.65, 8.72, 15.29], [5.28, 11.37, 15.97], [3.98, 15.54, 15.99], [1.25, 15.57, 15.97], [2.6, 13.85, 16.78], [3.99, 9.63, 16.87], [1.26, 9.59, 16.91], [3.94, 12.18, 17.63], [1.28, 12.16, 17.61], [5.31, 16.41, 17.73], [1.27, 14.73, 18.49], [3.93, 14.72, 18.49], [2.63, 10.48, 18.55], [5.3, 13.03, 19.3], [1.28, 8.77, 19.4], [3.97, 8.77, 19.4], [1.26, 11.36, 20.19], [3.99, 11.34, 20.2], [2.58, 15.6, 20.21], [3.94, 13.89, 20.98], [1.25, 13.88, 20.99], [5.35, 9.64, 21.06], [2.61, 12.22, 21.84], [3.97, 16.46, 21.88], [1.31, 16.43, 22.09], [-4.9, 9.49, 13.19]], "top_of_the_easiest_route_A": [[2.83, 5.17, 0.98], [1.49, 0.48, 1.1], [3.96, 0.62, 1.16], [0.07, 2.16, 1.95], [5.24, 6.17, 22.59], [1.39, 1.93, 22.72], [4.0, 2.03, 22.74], [3.91, 4.52, 23.6], [1.41, 4.79, 23.68], [2.83, 0.36, 23.68], [4.14, 7.03, 24.36], [1.24, 7.05, 24.38], [0.13, 2.95, 24.47], [2.83, 13.69, 0.98], [1.49, 9.0, 1.1], [3.96, 9.14, 1.16], [0.07, 10.68, 1.95], [5.24, 14.68, 22.59], [1.39, 10.44, 22.72], [4.0, 10.54, 22.74], [3.91, 13.04, 23.6], [1.41, 13.3, 23.68], [2.83, 8.87, 23.68], [4.14, 15.54, 24.36], [1.24, 15.56, 24.38], [0.13, 11.46, 24.47], [1.43, 6.64, 2.02], [4.09, 6.65, 2.13], [4.09, 3.98, 2.62], [1.47, 3.98, 2.62], [2.78, 8.29, 3.02], [0.08, 5.69, 3.64], [1.4, 1.46, 3.68], [4.14, 1.47, 3.7], [2.77, 3.17, 4.47], [1.41, 7.38, 4.57], [4.13, 7.39, 4.62], [1.43, 4.82, 5.3], [4.11, 4.83, 5.3], [0.09, 0.56, 5.43], [4.09, 2.26, 6.17], [1.46, 2.26, 6.18], [2.75, 6.5, 6.24], [0.09, 3.96, 6.96], [4.12, 8.19, 7.11], [1.42, 8.21, 7.09], [4.1, 5.6, 7.9], [1.4, 5.62, 7.9], [2.78, 1.36, 7.89], [1.42, 3.07, 8.67], [4.13, 3.08, 8.65], [0.05, 7.32, 8.75], [2.75, 4.72, 9.54], [1.39, 0.5, 9.56], [4.05, 0.52, 9.76], [0.15, 2.27, 10.32], [4.03, 6.42, 10.56], [1.4, 6.41, 10.44], [1.48, 3.85, 11.36], [3.89, 3.54, 11.23], [2.55, 8.09, 11.41], [1.13, 1.23, 12.11], [4.08, 1.33, 12.07], [4.71, 5.26, 12.6], [2.86, 3.6, 13.32], [3.91, 8.05, 13.42], [1.47, 7.84, 13.47], [5.25, 6.47, 14.42], [4.01, 1.86, 14.27], [1.46, 1.98, 14.33], [1.36, 4.56, 14.91], [4.0, 4.59, 15.07], [2.69, 0.31, 15.34], [5.32, 2.83, 15.96], [3.93, 7.13, 16.08], [1.25, 7.05, 16.0], [2.6, 5.35, 16.82], [4.02, 1.15, 16.9], [1.25, 1.12, 16.87], [3.95, 3.67, 17.63], [1.27, 3.66, 17.6], [5.29, 7.96, 17.76], [1.27, 6.22, 18.52], [3.94, 6.24, 18.51], [2.62, 1.99, 18.56], [5.32, 4.52, 19.28], [1.28, 0.28, 19.41], [3.96, 0.27, 19.4], [1.27, 2.85, 20.2], [3.99, 2.85, 20.2], [2.59, 7.1, 20.22], [3.95, 5.37, 20.97], [1.25, 5.37, 21.0], [5.35, 1.14, 21.04], [2.61, 3.71, 21.84], [3.98, 7.95, 21.88], [1.31, 7.91, 22.09], [1.43, 15.15, 2.02], [4.09, 15.17, 2.13], [4.09, 12.49, 2.63], [1.47, 12.5, 2.63], [2.78, 16.81, 3.01], [0.08, 14.21, 3.64], [1.41, 9.98, 3.68], [4.14, 9.99, 3.71], [2.77, 11.69, 4.49], [1.41, 15.9, 4.57], [4.13, 15.91, 4.61], [1.42, 13.34, 5.3], [4.12, 13.35, 5.3], [0.1, 9.09, 5.42], [4.1, 10.78, 6.19], [1.46, 10.77, 6.18], [2.75, 15.02, 6.24], [0.07, 12.47, 6.96], [4.12, 16.72, 7.09], [1.4, 16.7, 7.11], [4.13, 14.14, 7.87], [1.39, 14.14, 7.87], [2.8, 9.88, 7.91], [1.43, 11.59, 8.62], [4.16, 11.59, 8.68], [0.0, 15.8, 8.8], [2.79, 13.25, 9.49], [1.43, 9.0, 9.59], [4.06, 9.03, 9.81], [0.14, 10.78, 10.28], [4.01, 15.02, 10.39], [1.38, 14.88, 10.41], [1.61, 12.26, 11.14], [4.03, 12.15, 11.38], [2.52, 16.58, 11.32], [1.05, 9.82, 12.1], [4.17, 9.87, 12.11], [5.27, 14.02, 12.18], [2.48, 12.09, 13.37], [3.73, 16.43, 13.42], [1.59, 15.28, 12.96], [5.34, 14.84, 14.23], [3.91, 10.49, 14.27], [1.3, 10.42, 14.38], [1.26, 13.11, 15.08], [3.96, 13.08, 14.98], [2.58, 8.8, 15.31], [5.35, 11.34, 15.87], [3.99, 15.59, 15.96], [1.29, 15.67, 16.01], [2.63, 13.9, 16.8], [4.01, 9.66, 16.84], [1.24, 9.64, 16.92], [3.99, 12.2, 17.57], [1.31, 12.2, 17.63], [5.31, 16.43, 17.73], [1.28, 14.77, 18.49], [3.95, 14.75, 18.51], [2.66, 10.51, 18.53], [5.31, 13.02, 19.28], [1.29, 8.8, 19.39], [3.97, 8.81, 19.42], [1.28, 11.37, 20.19], [4.0, 11.36, 20.21], [2.59, 15.62, 20.22], [3.94, 13.89, 20.97], [1.26, 13.89, 21.0], [5.35, 9.66, 21.08], [2.61, 12.22, 21.84], [3.98, 16.47, 21.88], [1.31, 16.43, 22.09], [-4.19, 4.95, 12.46]]}, "notes_on_the_results": {"doubts": ["For C as an interstitial, at the boundary: its route along [001] passes a form with an atom on another element's site, and such routes weren't sought systematically."]}, "run_times": ["search for forms and paths on the learned potential PET-MAD, 2 runs (169 atoms): 117 to 9,612 s each on 16 vCPUs (AMD EPYC).", "r²SCAN relaxations of forms, paths and saddles in the DFT code, 102 runs (97 to 169 atoms): 101 to 6,161 s each on 8 vCPUs (AMD EPYC, AMD EPYC 9755, Intel Xeon, Intel Xeon 6975P-C).", "search for forms and paths on the learned potential PET-MAD, 35 runs (97 to 169 atoms): 3 to 3,873 s each on 8 vCPUs (AMD EPYC, Intel Xeon).", "r²SCAN relaxations of forms, paths and saddles in the DFT code, 44 runs (169 atoms): 9 to 70 s each on one H100.", "force constants on the learned potential PET-MAD, from which DFT's optimiser starts, 26 runs (169 atoms): 59 to 103 s each on 8 vCPUs (AMD EPYC 9755).", "r²SCAN single point, with a search for lower electronic states, in the DFT code, 19 runs (169 atoms): 33 to 72 s each on one H100.", "PBEsol stresses of the perfect crystal, for its lattice, in the DFT code (3 atoms): 6 s on 16 vCPUs (AMD EPYC).", "PBEsol single point, with a search for lower electronic states, in the DFT code, 6 runs (168 to 169 atoms): 20 to 23 s each on one H100.", "RPBE stresses of the perfect crystal, for its lattice, in the DFT code (3 atoms): 6 s on 16 vCPUs (AMD EPYC).", "RPBE single point, with a search for lower electronic states, in the DFT code, 6 runs (168 to 169 atoms): 21 to 34 s each on one H100.", "r²SCAN single point, with a search for lower electronic states, in the DFT code (168 atoms): 42 s on one H200.", "r²SCAN single point, with a search for lower electronic states, in the DFT code, 5 runs (96 to 97 atoms): 311 to 1,004 s each on 8 vCPUs (AMD EPYC, Intel Xeon).", "PBEsol single point, with a search for lower electronic states, in the DFT code, 4 runs (96 to 97 atoms): 169 to 234 s each on 8 vCPUs (AMD EPYC, AMD EPYC 9755, Intel Xeon).", "RPBE single point, with a search for lower electronic states, in the DFT code, 4 runs (96 to 97 atoms): 176 to 262 s each on 8 vCPUs (AMD EPYC, AMD EPYC 9755, Intel Xeon)."]}